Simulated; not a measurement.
{"series": "Slip in MnP-type NiGe", "what_changes": "the fault or slip", "about": "These values are gathered from the members' own records, and the series may have further members that aren't given here. A pair of members is compared in the methods that have both. The methods disagree on it if two put it in opposite orders, each by more than any stated margin, and it's otherwise too close to tell if one is within that margin. Signs are counted likewise. A percentage is null where the mean size is within the margin. Agreement between methods doesn't show that they're right.", "quantities": [{"quantity": "the highest energy on the straight path, in mJ/m²", "methods_and_checks": ["r²SCAN relaxed a member in the DFT code, with plane waves and PAW, and any other functional is a single point on that structure, scaled to its own volume but for HSE06 and TASK. The energy of slip hasn't been checked against measurements."], "members": [{"member": "slip by [0 0 1] on (0 1 0)", "r2SCAN": 1672.0, "PBEsol": 1729.0, "RPBE": 1394.0, "LDA": 1819.0}, {"member": "slip by [0 1 0] on (0 0 1)", "r2SCAN": 1592.0, "PBEsol": 1553.0, "RPBE": 1293.0, "LDA": 1637.0}, {"member": "slip by [0 1 0] on (1 0 1)", "r2SCAN": 1259.0, "PBEsol": 1308.0, "RPBE": 1045.0, "LDA": 1365.0}, {"member": "slip by [1 0 0] on (0 1 0)", "r2SCAN": 1730.0, "PBEsol": 1737.0, "RPBE": 1426.0, "LDA": 1850.0}], "agreement": {"margin": 5.0, "all methods": {"on_each_member's_sign": {"agree": 4, "disagree": 0}, "on_each_pair's_order": {"agree": 6, "disagree": 0}}, "PBEsol against r2SCAN": {"on_each_member's_sign": {"agree": 4, "disagree": 0}, "on_each_pair's_order": {"agree": 6, "disagree": 0}, "mean_difference": 18.5, "mean_absolute_difference_as_percent_of_the_mean_size": 2.4, "mean_absolute_difference_in_changes_between_members_as_percent_of_their_mean_size": 22.1}, "RPBE against r2SCAN": {"on_each_member's_sign": {"agree": 4, "disagree": 0}, "on_each_pair's_order": {"agree": 6, "disagree": 0}, "mean_difference": -274.0, "mean_absolute_difference_as_percent_of_the_mean_size": 17.5, "mean_absolute_difference_in_changes_between_members_as_percent_of_their_mean_size": 19.5}, "LDA against r2SCAN": {"on_each_member's_sign": {"agree": 4, "disagree": 0}, "on_each_pair's_order": {"agree": 6, "disagree": 0}, "mean_difference": 104.0, "mean_absolute_difference_as_percent_of_the_mean_size": 6.7, "mean_absolute_difference_in_changes_between_members_as_percent_of_their_mean_size": 21.4}}}]}